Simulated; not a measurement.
{"subject": "Segregation of Cu to the Σ5 (001) twist boundary of Mo (bcc)", "series": ["Guests at the Σ5 (001) twist boundary of Mo (bcc), in which the guest changes", "Cu at the grain boundaries of Mo (bcc), in which the boundary changes", "Cu at the Σ5 (001) twist boundary of bcc metals, in which the host changes"], "method": "Plane-wave PAW r²SCAN, at a cutoff of 450 eV, with no spin–orbit coupling, zero-point energy or entropy. The periodic cell has 164 sites and one guest for every 0.99 nm² of the boundary, 10.0 Å from its images. Its size is fixed, and its second boundary, whose atoms are held, is 13.1 Å away. The learned potential PET-MAD proposed forms at the boundary from 29 starts. r²SCAN relaxed 7 of those forms, mostly the likeliest to be lowest. The perfect crystal, in a cell of 128 sites, was searched likewise. The starts had the guest both on sites and in holes, and an atom that it replaces goes to the perfect crystal. The boundary has more symmetry than the whole cell, so some of the forms that were relaxed may be near copies. Only the lowest of any that match is listed. A guest beside a vacancy wasn't tried, and a large one may lie lower there. Relaxations ran to 0.015 eV/Å, looser than the program's default, on 4 k-points with a Gaussian smearing of 0.25 eV. Each energy is a single point on 22 k-points, at a smearing of 0.15 eV, with a search for lower electronic states, extrapolated to no smearing. In those the program solves a few k-points and interpolates to the rest, which isn't its default, and the search's trials take a coarser mesh. The other cells' meshes are about as dense. The other methods are such single points on r²SCAN's lowest structures, scaled to their own volume of Mo: PBEsol (360 eV, lengths × 0.9932) and RPBE (360 eV, lengths × 1.008). Neighbours are an element's atoms up to 1.25 times as far as its nearest. A segregation energy is a form's energy less that of the guest's lowest form in the perfect crystal, so a negative one means that the boundary binds it. Whether the guest would dissolve or precipitate isn't tested.", "known_errors": "In our tests on 14 cases in metals, twice the area moved the lowest segregation energy by 0.04 eV on average (6% of the mean size, and at most 0.20 eV), and the change in the work of separation by 0.05 eV on average (5% of the mean size, and at most 0.39 eV). Harder searches on other potentials found a form over 0.05 eV lower, in the bulk or at the boundary, in none of 40 random cases, and on the faces in 1 of 40.", "lab_check": "This sort missed its lab check, of segregation energies in metals. Differences between guests' enthalpies in one metal were off by 0.43 eV, or 139% of their measured size. The median of three of our higher-energy boundaries stood for a polycrystal. Ours is the lowest site's energy at 0 K, while a measurement is made hot, and averages over many sites.", "clean_boundary": {"method": "r²SCAN", "crystal": "bcc", "sigma": 5, "disorientation_deg": 36.87, "energy_J_m2": 2.285, "excess_volume_A": 0.18, "work_of_separation_J_m2": 4.71, "roomiest_hole_radius_A": 2.09, "roomiest_hole_radius_in_the_bulk_A": 1.76, "repeat_in_coincidence_cells": 1, "found_by": "A search of 1,030 trials on interatomic potentials, ranked by the learned PET-MAD, varied the grains' slide, the boundary's number of atoms and its repeat, at the crystal's composition. r²SCAN relaxed the lowest candidates, and this is the lowest of those that ended soundly, or the simplest that ties with it. Another form lies within 3% of its energy."}, "in_the_perfect_crystal": [{"form": "in place of Mo", "r²SCAN": {"site_without_the_guest": {"neighbours": "14 Mo at a mean 2.91 Å", "Voronoi_volume_A3": 15.6}, "guest_to_neighbours_A": {"Mo": [2.74, 2.75, 2.75, 2.75, 2.75, 2.75, 2.75, 2.75, 3.1, 3.1, 3.1, 3.1, 3.1, 3.1]}, "guest_Voronoi_volume_A3": 15.7, "largest_move_of_the_host_A": 0.05, "guest_Bader_charge_e": -0.36}}], "at_the_boundary": [{"form": "in place of Mo, 0.4 Å from the plane", "r²SCAN": {"site_without_the_guest": {"neighbours": "10 Mo at a mean 2.78 Å", "Voronoi_volume_A3": 15.8}, "guest_to_neighbours_A": {"Mo": [2.53, 2.54, 2.62, 2.63, 2.63, 2.76, 2.78, 2.84, 2.86, 2.86]}, "guest_Voronoi_volume_A3": 15.1, "largest_move_of_the_host_A": 0.11, "guest_Bader_charge_e": -0.55, "segregation_energy_eV": -0.89}}, {"form": "in place of Mo, 1.9 Å from the plane", "r²SCAN": {"site_without_the_guest": {"neighbours": "11 Mo at a mean 2.83 Å", "Voronoi_volume_A3": 15.9}, "guest_to_neighbours_A": {"Mo": [2.52, 2.59, 2.64, 2.68, 2.73, 2.85, 2.91, 2.94, 2.96, 3.01, 3.03, 3.13]}, "guest_Voronoi_volume_A3": 15.9, "largest_move_of_the_host_A": 0.3, "guest_Bader_charge_e": -0.49, "segregation_energy_eV": -0.83}}, {"form": "in place of Mo, 1.9 Å from the plane (the tightest site)", "r²SCAN": {"site_without_the_guest": {"neighbours": "13 Mo at a mean 2.87 Å", "Voronoi_volume_A3": 15.3}, "guest_to_neighbours_A": {"Mo": [2.63, 2.63, 2.65, 2.66, 2.7, 2.7, 2.71, 2.71, 2.9, 2.99, 3.0]}, "guest_Voronoi_volume_A3": 14.9, "largest_move_of_the_host_A": 0.23, "guest_Bader_charge_e": -0.51, "segregation_energy_eV": -0.67}}, {"form": "in place of Mo, 1.4 Å from the plane", "r²SCAN": {"site_without_the_guest": {"neighbours": "9 Mo at a mean 2.83 Å", "Voronoi_volume_A3": 17.0}, "guest_off_that_site_A": 0.6, "guest_to_neighbours_A": {"Mo": [2.6, 2.62, 2.67, 2.74, 2.74, 2.79, 2.82, 2.94, 2.96, 3.08, 3.15]}, "guest_Voronoi_volume_A3": 16.5, "largest_move_of_the_host_A": 0.18, "guest_Bader_charge_e": -0.38, "segregation_energy_eV": -0.51}}, {"form": "in place of Mo, on the plane (the roomiest site)", "r²SCAN": {"site_without_the_guest": {"neighbours": "12 Mo at a mean 2.93 Å", "Voronoi_volume_A3": 17.3}, "guest_to_neighbours_A": {"Mo": [2.63, 2.63, 2.8, 2.81, 2.83, 2.84, 2.84, 2.86, 2.99, 3.01, 3.22, 3.26]}, "guest_Voronoi_volume_A3": 16.8, "largest_move_of_the_host_A": 0.19, "guest_Bader_charge_e": -0.35, "segregation_energy_eV": -0.47}}], "lowest_form": {"segregation_energy_eV": {"r²SCAN": -0.89, "PBEsol": -0.8, "RPBE": -0.74}, "agreement": "The methods agree on the sign. In r²SCAN, PBEsol and RPBE the boundary binds the guest. They span 0.15 eV, or 17% of the largest."}, "cohesion": {"method": "The cell is parted at the weakest cut that was found for the clean boundary (others may be as weak) by 13 Å of vacuum, with a dipole correction, and relaxed. The change in the work of separation is the guest's energy on the faces less that in its lowest form at the boundary (Rice and Wang's measure), so a positive one strengthens it and a negative one embrittles it. This is ideal brittle parting, with no plasticity, and it matters only as far as the guest gathers there. r²SCAN relaxed 5 of the potential's forms on the faces.", "lab_check": "This sort passed its lab check, of the sign of a guest's effect on cohesion in metals. Most of those measurements are loose, and the size of the change is unchecked.", "doubts": ["Some of these results are doubtful; see the notes after them."], "with_the_guest_in_its_lowest_form_on_or_just_under_either_face": {"form": "in place of Mo, in the outermost plane of a face", "r²SCAN": {"site_without_the_guest": {"neighbours": "5 Mo at a mean 2.68 Å"}, "guest_to_neighbours_A": {"Mo": [2.63, 2.63, 2.63, 2.63, 2.94, 2.97, 3.01, 3.1, 3.25]}, "largest_move_of_the_host_A": 0.44, "guest_Bader_charge_e": -0.41, "change_in_work_function_eV": -0.19, "segregation_energy_eV": -1.66}, "change_in_work_of_separation_eV_per_guest": {"r²SCAN": -0.77, "PBEsol": -0.9, "RPBE": -0.91}, "at_this_coverage": {"r²SCAN": {"J_m2": -0.12, "percent_of_the_clean_work": -2.6}}, "agreement": "The methods agree on the sign. In r²SCAN, PBEsol and RPBE it lowers the work of separation of the boundary. They span 0.14 eV, or 15% of the largest."}, "with_the_guest_left_where_that_cut_finds_it": {"form": "in place of Mo, 0.2 Å beneath the outermost plane of a face", "r²SCAN": {"site_without_the_guest": {"neighbours": "5 Mo at a mean 2.61 Å"}, "guest_to_neighbours_A": {"Mo": [2.61, 2.61, 2.61, 2.61, 2.62]}, "largest_move_of_the_host_A": 0.49, "guest_Bader_charge_e": -0.55, "change_in_work_function_eV": 0.35, "segregation_energy_eV": -1.33}, "change_in_work_of_separation_eV_per_guest": {"r²SCAN": -0.45, "PBEsol": -0.55, "RPBE": -0.58}, "at_this_coverage": {"r²SCAN": {"J_m2": -0.07, "percent_of_the_clean_work": -1.5}}, "agreement": "The methods agree on the sign. In r²SCAN, PBEsol and RPBE it lowers the work of this parting, which isn't the easiest. They span 0.13 eV, or 22% of the largest."}, "notes_on_the_results": {"doubts": ["The host's moves on the faces count from a stored cell, which moves by up to 0.5 Å with no guest."]}}, "structure": {"about": "The lowest form at the boundary, relaxed in r²SCAN, in Å, from the guest outwards. The boundary is normal to z.", "cell": [[9.964, 0.0, 0.0], [0.0, 9.964, 0.0], [-1.984, 1.984, 26.197]], "atoms": "Cu 0.00 0.00 0.00; Mo -0.37 -0.69 2.41; Mo -1.01 1.99 -1.21; Mo -1.87 -1.15 -1.42; Mo 2.25 0.65 -1.19; Mo 1.84 -1.66 0.89; Mo 1.15 2.51 0.16; Mo 0.98 -2.22 -1.37; Mo -2.76 0.44 0.48; Mo -0.98 -2.63 0.54; Mo 0.12 -0.11 -2.86; Mo -1.22 2.20 2.25; Mo 2.52 0.49 2.26; Mo -2.85 0.85 -2.90; Mo 1.11 2.80 -2.87; Mo 0.64 1.36 3.90; Mo -0.90 -3.14 -2.91; Mo -3.29 -1.54 2.43; Mo 3.11 -1.14 -2.90; Mo 0.64 -3.62 2.42; Mo -3.82 -2.40 0.11; Mo -0.61 4.38 0.89; Mo 4.39 -0.59 0.90; Mo 1.70 3.45 2.41; Mo 1.65 -1.63 3.91; Mo -2.34 0.36 3.90; Mo -3.10 3.28 0.89; Mo 4.09 2.21 0.46; Mo -0.87 1.85 -4.43; Mo -1.34 -2.63 3.89; Mo -4.75 -0.08 -1.41; Mo 2.11 0.83 -4.42; Mo -1.87 -1.15 -4.48; Mo -3.97 2.78 -1.41; Mo 3.92 -2.97 -1.19; Mo 1.11 -2.14 -4.47; Mo 3.08 3.80 -1.40; Mo 2.23 -4.60 0.56; Mo -1.87 3.83 -2.90; Mo -4.33 1.35 2.45; Mo 3.74 -2.76 2.24; Mo -2.69 -4.30 -1.20; Mo 0.23 -5.08 -1.39; Mo -3.88 -2.19 -2.87; Mo 4.08 1.85 -2.90; Mo 2.13 -4.15 -2.89; Mo -0.36 -0.65 5.50; Mo -2.50 -4.48 2.23; Mo 3.63 2.33 3.92; Mo -0.40 4.34 3.90; Mo 0.12 -0.15 -6.02; Mo 4.59 -0.65 3.90; Mo 2.62 0.36 5.46; Mo -1.35 2.34 5.46; Mo -3.31 3.35 3.91; Mo -3.87 2.84 -4.48; Mo 2.62 -4.61 3.91; Mo 0.63 -3.63 5.50; Mo -3.34 -1.64 5.49; Mo 1.63 3.35 5.49; Mo 3.11 3.83 -4.47; Mo 4.56 4.24 2.43; Mo -2.87 -4.14 -4.42; Mo -2.87 0.84 -6.04; Mo 1.12 2.84 -6.02; Mo 5.11 -0.15 -4.47; Mo 4.10 -3.13 -4.42; Mo 0.12 -5.13 -4.46; Mo -0.88 -3.14 -6.04; Mo -4.34 -3.62 3.91; Mo 3.11 -1.15 -6.03; Mo -4.92 -4.88 0.11; Mo 3.63 -2.64 5.45; Mo -4.34 1.35 5.51; Mo 0.64 1.35 7.05; Mo -1.88 3.83 -6.03; Mo 1.63 -1.64 7.06; Mo -2.35 0.35 7.06; Mo -3.86 -2.15 -6.02; Mo 4.10 1.85 -6.04; Mo 2.12 -4.14 -6.03; Mo -1.36 -2.64 7.06; Mo 5.11 -5.09 -2.88; Mo -0.87 1.84 -7.59; Mo 2.12 0.85 -7.58; Mo -1.87 -1.13 -7.64; Mo -2.37 5.34 5.45; Mo 1.12 -2.15 -7.63; Mo 3.63 2.34 7.06; Mo -0.36 4.34 7.05; Mo -3.35 3.34 7.06; Mo -0.37 -0.65 8.66; Mo -5.34 4.34 5.50; Mo -5.34 -0.64 7.05; Mo 2.63 0.35 8.61; Mo -3.86 2.83 -7.64; Mo -1.36 2.35 8.61; Mo -4.35 -3.64 7.05; Mo 3.11 3.85 -7.63; Mo -2.87 -4.14 -7.58; Mo 5.10 -0.15 -7.59; Mo 0.12 -5.13 -7.59; Mo 4.11 -3.14 -7.59; Mo 0.12 -0.18 -9.18; Mo 2.63 5.34 7.06; Mo 1.63 3.34 8.62; Mo -3.35 -1.65 8.62; Mo 0.65 -3.64 8.66; Mo 5.10 -5.13 -6.03; Mo -2.87 0.85 -9.17; Mo 1.14 2.84 -9.16; Mo 3.62 -2.63 8.61; Mo -0.87 -3.10 -9.19; Mo 3.09 -1.14 -9.17; Mo -4.34 1.34 8.66; Mo -1.89 3.84 -9.17; Mo -3.84 -2.14 -9.16; Mo 4.11 1.88 -9.19; Mo 2.11 -4.13 -9.17; Mo 0.64 1.32 10.19; Mo -2.35 5.33 8.61; Mo 1.59 -1.65 10.21; Mo -2.36 0.35 10.20; Mo -1.32 -2.64 10.21; Mo -0.77 1.91 -10.66; Mo 2.12 0.85 -10.64; Mo -5.35 4.34 8.66; Mo -2.02 -0.99 -10.86; Mo -0.37 4.35 10.19; Mo 3.66 2.35 10.21; Mo 1.27 -2.29 -10.86; Mo -3.39 3.33 10.21; Mo -5.35 -0.63 10.19; Mo -4.35 -3.66 10.19; Mo 5.10 -5.16 -9.18; Mo -2.86 -4.13 -10.64; Mo 5.00 -0.21 -10.66; Mo -3.71 2.69 -10.86; Mo 2.63 5.33 10.20; Mo 0.02 -5.19 -10.66; Mo 4.22 -3.07 -10.66; Mo -0.52 -0.50 11.89; Mo 2.96 3.99 -10.86; Mo 2.62 0.35 11.67; Mo -1.30 2.44 11.69; Mo 0.18 -0.39 -12.19; Mo 1.56 3.23 11.69; Mo -3.42 -1.75 11.69; Mo 0.78 -3.79 11.88; Mo 3.69 -2.54 11.69; Mo -0.93 -2.89 -12.20; Mo -4.20 1.19 11.88; Mo 1.20 2.42 -12.59; Mo 3.04 -0.72 -12.59; Mo 4.05 2.09 -12.20; Mo -2.36 5.33 11.67; Mo -1.62 1.41 -12.98; Mo -3.78 -2.56 -12.59; Mo 0.87 -4.69 -12.97; Mo -5.50 4.48 11.89; Mo 3.36 -3.57 -12.98; Mo -1.95 -5.70 -12.59; Mo 5.85 0.29 -12.97; Mo 5.17 -5.37 -12.19"}, "run_times": ["relaxations with the learned potential PET-MAD, which propose the guest's sites, 3 runs (128 to 164 atoms): 79 to 253 s each on 16 vCPUs (AMD EPYC, Intel Xeon).", "r²SCAN relaxation, 4 runs (128 to 129 atoms): 177 to 408 s each on 8 vCPUs (AMD EPYC).", "r²SCAN single point, with a search for lower electronic states, in the DFT code, 4 runs (128 to 164 atoms): 340 to 3,515 s each on 16 vCPUs (AMD EPYC, Intel Xeon).", "r²SCAN single point, with a search for lower electronic states, in the DFT code, 8 runs (128 to 164 atoms): 45 to 98 s each on one H100.", "PBEsol stresses of the perfect crystal, for its lattice, in the DFT code (1 atoms): 5 s on 16 vCPUs (AMD EPYC).", "PBEsol single point, with a search for lower electronic states, in the DFT code, 2 runs (128 atoms): 23 to 25 s each on one H200.", "RPBE stresses of the perfect crystal, for its lattice, in the DFT code (1 atoms): 4 s on 16 vCPUs (AMD EPYC).", "RPBE single point, with a search for lower electronic states, in the DFT code, 6 runs (128 to 164 atoms): 21 to 47 s each on one H100.", "RPBE single point, with a search for lower electronic states, in the DFT code (128 atoms): 15 s on one H200.", "r²SCAN relaxation, 9 runs (164 atoms): 352 to 1,507 s each on 16 vCPUs (AMD EPYC, Intel Xeon).", "PBEsol single point, with a search for lower electronic states, in the DFT code, 5 runs (164 atoms): 25 to 44 s each on one H100.", "r²SCAN relaxation (164 atoms): 37 s on one H200.", "r²SCAN relaxation, 7 runs (164 atoms): 22 to 39 s each on one H100.", "r²SCAN single point, with a search for lower electronic states, in the DFT code (164 atoms): 82 s on one H200."]}